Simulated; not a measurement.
{"formula": "Fr2SiS3", "space_group": "C2/m", "property": "effective masses", "method": {"name": "r²SCAN+rVV10 without spin–orbit coupling or phonons, as the bare bands' conductivity masses, averaged over each edge's carriers at 300 K", "program": "The DFT code and BoltzTraP2 26.3.1"}, "notes": ["A carrier's mass is the harmonic mean over directions.", "The distance to the next band is the least at one k-point, among the states within 0.1 eV of the edge.", "Spin–orbit coupling on its heavy atoms can change the masses markedly.", "Coordinates of k are in the reciprocal axes of the conventional cell.", "The remaining notes are on the crystal's structure and ground state.", "Nearly all the compounds of Fr from which the hull is built are copies of like elements' compounds, so a missing competing phase is likelier than usual.", "The gap in r²SCAN+rVV10 is typically 20 to 30% too narrow, by our tests."], "caution": "Some of these results are doubtful; see the notes after them.", "structure": {"cell": {"a": 13.791, "b": 7.249, "c": 9.989, "beta": 125.09}, "sites": [["Fr", "4i", 0.0765, 0, 0.3555], ["Fr", "4i", 0.2975, 0, 0.1865], ["Si", "4i", 0.3893, 0, 0.827], ["S", "4g", 0, 0.2776, 0], ["S", "4i", 0.222, 0, 0.781], ["S", "4i", 0.3922, 0, 0.6217]], "relaxed_in": "r²SCAN+rVV10", "starting_structure": "a guess, made by putting other elements into another crystal's structure, with its cell estimated from like compounds, by learned potentials and a fit to DFT's volumes"}, "values": {"electron_mass_mₑ": 1.4, "electron_masses_by_direction_mₑ": {"at 20° from [101]": 0.74, "at 2° from [10−1]": 2.4, "along b": 2.6}, "electron_density_of_states_mass_mₑ": 2.0, "effective_density_of_conduction_states_at_300_K_per_cm3": 7.2e+19, "conduction_bottom_at": "zone-boundary point k = (1, 0, −0.5)", "distance_to_the_next_conduction_band_eV": 0.38, "hole_mass_mₑ": 5.6, "hole_masses_by_direction_mₑ": {"at 4° from a": 3.7, "along b": 5.1, "at 4° from the normal to the ab plane": 14}, "hole_density_of_states_mass_mₑ": 7.6, "effective_density_of_valence_states_at_300_K_per_cm3": 5.3e+20, "valence_top_at": "Γ", "distance_to_the_next_valence_band_eV": 0.0}, "ground_state": {"method": "r²SCAN+rVV10", "program": "dft", "energy_above_hull_meV_per_atom": 0, "magnetic_order": "none"}, "notes_on_the_results": {"notes": ["With spin–orbit coupling the valence top is at a point near k = (0.92, 0, −0.26), so the holes' masses may differ from these."], "on_the_method": {"known_error": "We have no test on bands as narrow as its holes', whose masses depend strongly on the functional, and whose real carriers often hop as small polarons, while in our tests the electrons' masses of 12 semiconductors were 8% off HSE06's."}}, "run_times": {"this_property": ["r²SCAN+rVV10 single point with band energies, 5 runs (12 atoms, 30 k-points): from 11 s (bands at 44 k-points) to 91 s (bands at 320 k-points) on 16 vCPUs, summing to 4.6 min.", "BoltzTraP2, band interpolation and Boltzmann transport (12 atoms, 8 bands, 555 irreducible k-points): 4 s on 4 vCPUs (AMD EPYC).", "Together these used 74 vCPU-minutes."]}}